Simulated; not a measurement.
{"formula": "Ta3IrAl2C", "space_group": "Fd-3m", "property": "Bader charges", "method": {"name": "r²SCAN, with Bader's analysis of the density", "program": "our DFT code", "known_error": "In our tests on over 100 crystals, our DFT code's and VASP's mean charges of an element differed by 0.01 e in the median, and by about 0.3 e at most, in perchlorates, where our DFT code's match a calculation with all the electrons."}, "notes": ["A Bader charge is not an oxidation state: in a salt it's usually smaller, and in an alloy it also counts how the atoms share the space.", "Our own script averages the atoms' charges, and gives any maximum of the density on a bond between two like atoms of a non-metal or metalloid to those atoms.", "Electrons between the atoms, as in an electride, count as an atom's unless the density has a maximum there.", "The values leave out spin–orbit coupling."], "structure": {"origin_choice": 2, "cell": {"a": 11.691}, "sites": [["Ta", "48f", 0.4384, 0.125, 0.125], ["Ir", "16c", 0, 0, 0], ["Al", "32e", 0.2082, 0.2082, 0.2082], ["C", "16d", 0.5, 0.5, 0.5]], "relaxed_in": "r²SCAN", "starting_structure": "a guess, made by putting other elements into another crystal's structure, and relaxing or resizing it with learned potentials"}, "values": {"mean_charges_e": {"Ta": 1.13, "Ir": -4.22, "Al": 1.49, "C": -2.13}, "mean_basin_volumes_Å3": {"Ta": 14.5, "Ir": 30.3, "Al": 7.2, "C": 11.4}}, "ground_state": {"method": "r²SCAN", "program": "our DFT code", "energy_above_hull_meV_per_atom": 0, "magnetic_order": "none"}, "run_times": {"this_property": ["Our DFT code, r²SCAN single point with Bader charges (28 atoms, 6×6×6 k-mesh): 90 s on 4 vCPUs (AMD EPYC)."]}}